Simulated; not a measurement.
{"formula": "SrNbH5", "space_group": "Pnnm", "property": "effective masses", "method": {"name": "r²SCAN without spin–orbit coupling or phonons, as the bare bands' conductivity masses, averaged over each edge's carriers at 300 K", "program": "The DFT code and BoltzTraP2 26.3.1"}, "notes": ["A carrier's mass is the harmonic mean over directions.", "The distance to the next band is the least at one k-point, among the states within 0.1 eV of the edge.", "Coordinates of k are in the reciprocal axes of the conventional cell.", "The remaining notes are on the crystal's structure and ground state.", "The crystal's relaxation began in space group Pmn2_1 with 28 atoms in the primitive cell, and ended within 0.03 Å of the higher symmetry of space group Pnnm."], "caution": "Some of these results are doubtful; see the notes after them.", "values": {"electron_mass_mₑ": 0.27, "electron_masses_by_direction_mₑ": {"along a": 0.1, "along c": 0.96, "along b": 27}, "electron_density_of_states_mass_mₑ": 1.7, "effective_density_of_conduction_states_at_300_K_per_cm3": 5.4e+19, "conduction_bottom_at": "near k = (0, 0, 0.24)", "distance_to_the_next_conduction_band_eV": 0.0, "hole_mass_mₑ": 1.9, "hole_masses_by_direction_mₑ": {"along a": 0.96, "along c": 1.9, "along b": 24}, "hole_density_of_states_mass_mₑ": 7.4, "effective_density_of_valence_states_at_300_K_per_cm3": 5e+20, "valence_top_at": "near k = (0.13, 0.5, 0.5)", "distance_to_the_next_valence_band_eV": 0.0}, "structure": {"cell": {"a": 4.739, "b": 12.401, "c": 5.301}, "sites": [["Sr", "4g", 0.2425, 0.1515, 0], ["Nb", "4g", 0.2385, 0.4453, 0], ["H", "4e", 0, 0, 0.2493], ["H", "4f", 0, 0.5, 0.2736], ["H", "4g", 0.1648, 0.6021, 0], ["H", "8h", 0.241, 0.8285, 0.2686]], "relaxed_in": "r²SCAN", "starting_structure": "a guess, made by putting other elements into another crystal's structure, and relaxing or resizing it with learned potentials"}, "ground_state": {"method": "r²SCAN", "program": "dft", "energy_above_hull_meV_per_atom": 0, "magnetic_order": "none"}, "notes_on_the_results": {"notes": ["Two bands meet at the valence top, to within 5 meV.", "The gap of these bands, 0.16 eV, is well under HSE06's with spin–orbit coupling, 0.32, so a light band's mass is probably too light.", "The remaining notes are on the crystal's structure and ground state.", "In r²SCAN, a gap as narrow as this crystal's is often half the real one, or less."], "on_the_method": {"known_error": "These bands' gap is far from HSE06's, which our tests don't cover, and a light band's mass can then be off by a factor of two or more."}}, "run_times": {"this_property": ["r²SCAN single point with band energies, 6 runs (28 atoms, 80 k-points): from 8 s (bands at 44 k-points) to 54 s (bands at 320 k-points) on 16 vCPUs, summing to 2.8 min.", "r²SCAN single point with band energies (28 atoms, 80 k-points, bands at 2 k-points): 29 s on 4 vCPUs (Intel Xeon).", "BoltzTraP2, band interpolation and Boltzmann transport (28 atoms, 6 bands, 705 irreducible k-points): 14 s on 4 vCPUs (AMD EPYC).", "Together these used 48 vCPU-minutes."]}}